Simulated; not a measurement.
{"material": "Pm-3m CuAu₃(110) on R3m BaTiO₃(11-20)", "family": "metals on semiconductors and insulators", "design": {"substrate": "BaTiO3 R3m", "film": "CuAu3", "fit": 1}, "method": "One abrupt interface between two stoichiometric slabs in vacuum, at 0 K, with the film strained to the substrate. Indices are on the axes of each space group's standard setting. Each crystal was relaxed beforehand in r²SCAN+rVV10 in VASP. The learned potential PET-MAD ranked its faces and endings, and with D3 chose the arrangement, and but for magnetic metals and some other magnets set the film's thinning and inner displacements and each slab's far face, which DFT holds as they are. r²SCAN+rVV10 in our DFT code (PAW, 480 eV, dipole correction) relaxed up to 6 Å on each side of the interface, and the same atoms of each slab alone, for up to three pairs of endings. The values are those of the pair with the highest work of separation less the cost of its two cuts, which is the potential's less what the bare slabs gain in DFT. Band edges are those of the unstrained bulk crystals in HSE06, plus any spin–orbit shift from r²SCAN in VASP, lined up by the atoms' potentials in each slab's middle, and followed to the interface along any field there.", "check_against_measurements": {"summary": "The barriers were compared with published measurements on 249 pairs, whatever face was measured and with a pair's two barriers related by its measured gap, and were 0.45 eV off for electrons and 0.53 for holes (root mean square), with the largest misses on wide gaps. Their differences between two substrates under one metal beat predicting none, though for electrons only narrowly without the gaps of over 5 eV, but those between two metals on one substrate didn't: they were 0.44 eV off against 0.38, though 70% of those measured at 0.2 eV or more had the right sign. The works were compared with those of 62 pairs, mostly from liquid drops on ceramics or glass and then raised by 28% (the median by which the solid metals' calculated surface energies exceed their liquids' measured surface tensions), and were 0.76 J/m² too high on average, most of all on nitrides, SiC and diamond, and their differences were worse than predicting none (1.04 against 0.54 J/m²). The dipole is unchecked. Where two metals' barriers were calculated to differ by 0.65 eV or more, the measured difference was typically a third of that, so a ranking of metals is the calculation's, and may not hold in real contacts. The 25 electron barriers that were calculated at 0.6 eV or less, with 1.5 eV or more for holes, were 0.5 eV too low on average. About a fifth of the library was added after this comparison: most of its magnets, ordered alloys and semimetals, every crystal of over 24 atoms, and those with Pr, Nd or a noble gas. Eleven electron barriers with those metals, seven of them Cr's, were then 0.77 eV off, or 0.43 without Cr on BN, which was 2.2 eV too low. Three more were stopped unfinished.", "properties": {"electron barrier": {"bar": "missed, with an error in a change of substrate of 0.63 eV, against a bar of 0.40 and 1.31 for predicting no change", "least_change_taken_as_resolved": "0.65 eV"}, "hole barrier": {"bar": "missed, with an error in a change of substrate of 0.80 eV, against a bar of 0.40 and 1.71 for predicting no change", "least_change_taken_as_resolved": "0.8 eV"}}, "failed": {"a barrier's change between two metals on one substrate": "an error of 0.44 eV, against a bar of 0.40 and 0.38 for predicting no change", "work of separation": "an error in a change of 1.04 J/m², against a bar of 0.45 and 0.54 for predicting no change"}}, "known_limit": "Against measurements of liquid metals on crystals with a gap, this method's works of separation did worse than predicting no change. They are those of ideal, clean faces, and can be many times the measured ones, above all on diamond, SiC and nitrides.", "warnings": ["Nothing tests how far the two crystals would react in time, or whether this interface could be grown. Other faces, endings or oxygen contents can give very different values."], "caution": "Some of these results are doubtful; see the notes after them.", "substrate": {"formula": "BaTiO3", "space_group": "R3m", "lattice_lengths_A": [5.654, 5.654, 6.944], "face": "(11-20)", "cells_in_the_ending": 1, "outer_planes_before_relaxing": "O, BaTiO at 1.4 Å, O₂ at 2.8 Å (the cut goes through a plane of O₂, and leaves it partly filled, with O)", "on_the_relaxed_bare_face": "each element's outermost atom lies at a depth of 0.0 Å for O, 1.0 Å for Ba and 1.2 Å for Ti", "hse06_gap_eV": 3.67, "r2scan_rvv10_gap_without_spin_orbit_coupling_eV": 2.6, "spin_orbit_coupling_included": true, "bare_ionisation_energy_eV": 7.01, "bare_electron_affinity_eV": 3.35}, "film": {"formula": "CuAu3", "space_group": "Pm-3m", "lattice_lengths_A": [3.999, 3.999, 3.999], "face": "(110)", "cells_in_the_ending": 1, "outer_planes_before_relaxing": "CuAu, Au₂ at 1.4 Å, CuAu at 2.8 Å", "on_the_relaxed_bare_face": "each element's outermost atom lies at a depth of 0.0 Å for Au and 0.1 Å for Cu", "note": "The lattice lengths are the unstrained crystal's, and the bare levels the strained film's.", "bare_work_function_eV": 4.74}, "fit": "1 cell of CuAu₃(110) on 1 of BaTiO₃(11-20), with [001] along [1-10-1], in 22.7 Å² and 55 atoms; the film is strained by +0.3% and +0.0% in the plane and +0.3% along its normal", "values": {"electron_barrier_eV": 0.64, "hole_barrier_eV": 3.03, "work_of_separation_J_per_m2": 1.37, "shortest_distance_across_A": 1.87, "interface_dipole_eV": 0.75}, "standard_errors": {}, "definitions": {"electron_barrier_eV": "The substrate's conduction edge less the Fermi level.", "hole_barrier_eV": "The Fermi level less the substrate's valence edge.", "work_of_separation_J_per_m2": "The energy to part the interface into two relaxed slabs, with the film still strained.", "shortest_distance_across_A": "The shortest distance between an atom of the substrate and one of the film.", "interface_dipole_eV": "How far joining raises the film's levels against the substrate's, from where a common vacuum level puts them."}, "search": ["the learned potential PET-MAD, with D3's dispersion, relaxed 32 placings of 3 pairs of endings, and has a work of separation of 1.45 J/m² for this one", "BaTiO₃ ends, before relaxing and in one cell of its face, in O, BaTiO at 1.4 Å, O₂ at 2.8 Å (the cut goes through a plane of O₂, and leaves it partly filled, with O)", "CuAu₃ ends, before relaxing and in one cell of its face, in CuAu, Au₂ at 1.4 Å, CuAu at 2.8 Å"], "other_endings": ["in the same DFT with CuAu₃ ending in Au, CuAu at 1.4 Å, Au₂ at 2.8 Å (the cut goes through a plane of Au₂, and leaves it partly filled, with Au), which ranks 0.37 J/m² behind: electron barrier 0.26 eV, hole barrier 3.41 eV, dipole +1.25 eV and work of separation 1.12 J/m², with a bare work function of 4.86 eV for CuAu₃ and Cu–O nearest across (its joined cell's furthest atom, of Au, moved 0.40 Å; less sure, for charge in r²SCAN's own bands)", "in the same DFT with CuAu₃ ending in Au₂, CuAu at 1.4 Å, Au₂ at 2.8 Å, which ranks 0.44 J/m² behind: electron barrier 0.63 eV, hole barrier 3.03 eV, dipole +1.10 eV and work of separation 0.93 J/m², with a bare work function of 5.08 eV for CuAu₃ and Au–O nearest across (its joined cell's furthest atom, of O, moved 0.28 Å)"], "bonding": "shortest distance across 1.87 Å (Cu–O, the film's atom first); contacts within 1.17 times their covalent radii and 0.7 Å of both atoms' shortest: Cu–O 4.4 per nm² at 1.87 Å, Au–Ti 4.4 per nm² at 3.36 Å, Au–Ba 13.2 per nm² at 3.65–3.90 Å", "structure": {"cell_A": [[4.002, 0.0, 0.0], [0.015, 5.664, 0.0], [0.0, 0.0, 48.0]], "symbols": "O Ba Ti O O O Ba Ti O O O Ba Ti O O O Ba Ti O O O Ba Ti O O O Ba Ti O O O Ba Ti O O Au Au Cu Au Au Au Cu Au Au Au Cu Au Au Au Cu Au Au Au Cu Au", "substrate_atoms": 35, "positions_from_the_learned_potential_A": [[1.98, 4.23, 7.19], [4.0, 5.64, 8.22], [2.0, 3.03, 8.44], [3.96, 2.67, 8.36], [1.97, 4.16, 9.85], [1.96, 1.24, 9.7], [4.01, 2.82, 11.22], [2.06, 0.08, 11.16], [3.94, 5.61, 11.16], [1.96, 1.34, 12.58], [1.97, 4.17, 12.62], [4.01, 5.66, 14.01], [2.05, 2.89, 14.01], [3.94, 2.77, 14.01], [1.97, 4.17, 15.41], [1.96, 1.34, 15.44], [4.01, 2.83, 16.84], [2.04, 0.05, 16.84], [3.95, 5.6, 16.84], [1.96, 1.34, 18.24], [1.97, 4.17, 18.27], [4.01, 5.66, 19.67], [2.05, 2.89, 19.67], [3.94, 2.77, 19.67], [1.97, 4.16, 21.06], [1.96, 1.33, 21.15], [0.01, 2.8, 22.46], [2.06, 0.05, 22.52], [3.93, 5.59, 22.53], [1.94, 1.22, 24.01], [1.97, 4.11, 23.84], [4.0, 5.62, 25.52], [2.05, 2.92, 25.19], [3.93, 2.65, 25.27], [1.95, 4.15, 26.5], [3.97, 0.04, 40.81], [3.97, 2.99, 40.81], [1.97, 4.35, 39.54], [1.97, 1.51, 39.51], [3.97, 2.92, 38.01], [3.96, 0.11, 38.01], [1.97, 1.52, 36.62], [1.97, 4.35, 36.63], [3.96, 0.1, 35.21], [3.97, 2.93, 35.21], [1.97, 4.35, 33.79], [1.97, 1.51, 33.79], [3.97, 2.95, 32.4], [3.96, 0.11, 32.37], [1.96, 1.5, 31.0], [1.97, 4.35, 30.98], [3.96, 0.04, 29.44], [3.97, 2.86, 29.54], [1.97, 4.26, 28.38], [1.97, 1.48, 28.23]], "relaxed_positions_A": [[1.98, 4.23, 7.19], [4.0, 5.64, 8.22], [2.0, 3.03, 8.44], [3.96, 2.67, 8.36], [1.97, 4.16, 9.85], [1.96, 1.24, 9.7], [4.01, 2.82, 11.22], [2.06, 0.08, 11.16], [3.94, 5.61, 11.16], [1.96, 1.34, 12.58], [1.97, 4.17, 12.62], [4.01, 5.66, 14.01], [2.05, 2.89, 14.01], [3.94, 2.77, 14.01], [1.97, 4.17, 15.41], [1.96, 1.34, 15.44], [4.01, 2.83, 16.84], [2.04, 0.05, 16.84], [3.95, 5.6, 16.84], [1.96, 1.34, 18.24], [1.97, 4.17, 18.27], [4.01, 5.66, 19.67], [2.05, 2.89, 19.67], [3.94, 2.77, 19.67], [1.97, 4.16, 21.04], [1.96, 1.34, 21.14], [0.01, 2.8, 22.46], [2.06, 0.05, 22.53], [3.93, 5.6, 22.52], [1.94, 1.23, 24.0], [1.97, 4.12, 23.82], [4.0, 5.65, 25.53], [2.05, 2.95, 25.2], [3.93, 2.69, 25.25], [1.96, 4.21, 26.48], [3.97, 0.03, 40.79], [3.97, 2.98, 40.79], [1.97, 4.34, 39.52], [1.97, 1.51, 39.49], [3.97, 2.91, 37.99], [3.96, 0.1, 37.99], [1.97, 1.51, 36.6], [1.97, 4.34, 36.61], [3.96, 0.09, 35.19], [3.97, 2.92, 35.19], [1.97, 4.34, 33.77], [1.97, 1.51, 33.77], [3.97, 2.93, 32.36], [3.96, 0.11, 32.33], [1.97, 1.49, 30.97], [1.97, 4.34, 30.94], [3.96, 0.03, 29.43], [3.97, 2.85, 29.51], [1.97, 4.23, 28.35], [1.96, 1.46, 28.21]], "largest_force_eV_per_A": 0.009}, "notes_on_the_results": {"warnings": ["BaTiO₃'s bare levels, and so the dipole, are those of its partly filled plane, and may be far from a real surface's. So may the line-up, where the crystals hardly bond."]}, "run_times": ["structure search with the learned potential PET-MAD and D3 (55 atoms): 222 s on 16 vCPUs (AMD EPYC).", "r²SCAN+rVV10 potentials and edges of a bulk crystal in our DFT code (5 atoms): 8 s on 16 vCPUs (Intel Xeon).", "HSE06 band edges of a bulk crystal in our DFT code (5 atoms): 6 s on 16 vCPUs (AMD EPYC).", "r²SCAN+rVV10 relaxation of a slab in our DFT code, 7 runs (20 to 55 atoms): 31 to 263 s each on 16 vCPUs (AMD EPYC, Intel Xeon).", "r²SCAN+rVV10 single point of a slab in our DFT code, 7 runs (20 to 55 atoms): 19 to 202 s each on 16 vCPUs (AMD EPYC, Intel Xeon)."]}